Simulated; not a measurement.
{"property": "the segregation of a surface solute to a step, and its effect on the step's energy", "crystal": "bcc Mo", "terrace": "(110)", "step": "the step along [1-11]", "guest": "Ag", "series": ["Solutes at the step along [1-11] on Mo(110), by the guest", "Ag as a solute at steps, by the surface and its step"], "method": "Plane-wave PAW DFT in VASP 6.6.1, in r²SCAN+rVV10, PBEsol and RPBE, with the datasets Mo_pv and Ag (made for PBE), a cutoff of 400 eV and 0.3 eV of first-order Methfessel–Paxton smearing, from which the energies are extrapolated to none. In rVV10, b is 11.95. PBEsol relaxed the atoms, keeping their symmetry, until no force passed 0.020 eV/Å, with rough real-space projectors and 8 k-points in the whole zone. Each method's energy is a single point on that structure, stretched to the method's own bulk lattice, on 18 k-points in PBEsol and as dense a mesh in the others. The runs have no spin. There is no spin–orbit, zero-point or thermal term. No reconstruction was tried, though some real faces and edges have one. The slab is a (5 4 -1) vicinal face of 69 atoms, about 5 layers thick with its lowest 33 atoms held, whose terraces are 11.5 Å wide. It has one guest in each 8.1 Å along the steps. All sites share that cell and k-mesh, and the single points have a dipole correction.", "definitions": "The guest took the place of one Mo atom in the top layer: in the terrace's middle, in the step's edge, or in its foot, which is the lower terrace's first bare row. It was also added against the step, where the next row would begin, and in each sort of hollow in the terrace's middle. Those slabs have one more Mo atom, which is counted at the bulk metal's energy, as if it came from a kink. Deeper sites, kinks and pairs of guests weren't tried, and any of them may lie lower. The binding is the lowest energy in the terrace's middle less the lowest at the step, so a positive one means that the guest gathers at steps. The ratio of occupancies is the Boltzmann factor of that alone, for dilute guests in equilibrium. The change in the step's energy is for moving one guest from the terraces to each 8.1 Å of step. Distances are PBEsol's, with the edge and the terrace's plane taken at the unrelaxed sites, and neighbours' coordinates are along the step, across it towards the lower terrace, and up from the terrace. A change in the work function is from the clean slab's, is converged only to about 0.04 eV, and is left out where a run's density hadn't settled enough for that.", "known_errors": "This method missed our check against 30 observations of whether a guest gathers at steps, which asked it to beat always guessing steps. The sign of r²SCAN+rVV10's binding was right in 27 of the 29 that it was run on, and PBEsol's and RPBE's in 28 of 30, exactly as many as by that guess. Every wrong sign was that of a binding within about 0.06 eV of zero, and r²SCAN+rVV10's for Fe in Pt compared unlike magnetic states. The test is weak: only two of the observed guests stay on terraces, several were seen as rows and not as single atoms, and it doesn't test the binding's size. Those counts are for our usual k-mesh. On a denser one, r²SCAN+rVV10's binding of S on Cu(100) goes from just under zero to 0.02 eV, which makes that sign wrong too. The cell's size is the largest numerical error that we found. In PBEsol tests of guests on Cu, Mo and Ru, terraces about 1.5 times as wide moved the binding by 0.01 to 0.12 eV, which is 5 to 40% of those over 0.1 eV. From five to seven layers, that of Cu in Mo ranged from 0.30 to 0.35 eV. From five to eight, that of In in Cu fell from 0.13 to 0.09 eV, though on a denser k-mesh only from 0.11 to 0.10. Denser meshes moved four guests' bindings by at most 0.02 eV (17%), but that of S on a thinner slab of Cu(100) from 0.03 to 0.06 eV. For 40 guests on Cu and Ag that we chose for their sensitivity to the mesh, one 1.4 times as dense each way as our usual one moved the bindings by a median of 0.03 eV and by at most 0.05 eV, and those over 0.1 eV by 4 to 30%. On Al, a mesh 1.7 times as dense each way as our usual one moved them by up to 0.05 eV, which took that of Ag from 0.25 to 0.20 eV (20%). Relaxing in each method moved those of In and O on Cu, which have no spin, by under 0.01 eV (5%). In r²SCAN+rVV10 it lowered that of Mo in Cu, whose moment differs between methods, by 0.03 eV (19%). Randomly moved starts found no lower site in four cases.", "binding_to_the_step_eV": {"r²SCAN+rVV10": 0.44, "PBEsol": 0.45, "RPBE": 0.3}, "agreement": "The methods agree on its sign, and their range is 38% of their mean.", "energies_relative_to_that_in_the_terrace_eV": {"in the edge": {"r²SCAN+rVV10": -0.37, "PBEsol": -0.34, "RPBE": -0.36}, "in the foot": {"r²SCAN+rVV10": 0.88, "PBEsol": 0.83, "RPBE": 0.87}, "added against the step": {"r²SCAN+rVV10": -0.54, "PBEsol": -0.49, "RPBE": -0.6}, "added on the terrace": {"r²SCAN+rVV10": -0.11, "PBEsol": -0.04, "RPBE": -0.3}}, "lowest_at_the_step": {"r²SCAN+rVV10": "added against the step", "PBEsol": "added against the step", "RPBE": "added against the step"}, "check_of_the_k_mesh": "On the relaxations' mesh, which is about 1.5 times as coarse each way, PBEsol's binding changes by +4 meV (1%), and its energies relative to the terrace by up to 49 meV. The values' own mesh usually errs by much less.", "log10_of_the_ratio_of_the_best_step_site's_occupancy_to_the_best_terrace_site's": {"25 °C": {"r²SCAN+rVV10": 7.4, "PBEsol": 7.6, "RPBE": 5.1}, "200 °C": {"r²SCAN+rVV10": 4.6, "PBEsol": 4.8, "RPBE": 3.2}, "400 °C": {"r²SCAN+rVV10": 3.3, "PBEsol": 3.4, "RPBE": 2.3}}, "change_in_the_step's_energy_at_this_coverage_meV_per_ang": {"r²SCAN+rVV10": -53, "PBEsol": -55, "RPBE": -36}, "clean_step_energy_from_thicker_slabs_meV_per_ang": {"r²SCAN+rVV10": 179, "PBEsol": 168, "RPBE": 142}, "sites": [{"site": 1, "place": "in the terrace", "nearest_atoms": "6 Mo of the terrace at 2.82 to 3.13 Å and 4 Mo beneath the surface at 2.92 to 3.30 Å", "above_the_terrace's_plane_ang": 0.25, "energy_relative_to_that_in_the_terrace_eV": {"r²SCAN+rVV10": 0.0, "PBEsol": 0.0, "RPBE": 0.0}, "change_in_the_work_function_eV": {"PBEsol": 0.02}, "neighbours_from_the_guest_ang": ["Mo -0.93 -2.64 -0.35", "Mo -2.81 -0.05 -0.33", "Mo 1.01 2.62 -0.37", "Mo 2.81 0.07 -0.33", "Mo 0.90 -1.27 -2.47", "Mo -0.90 1.27 -2.48", "Mo -1.76 2.50 -0.39", "Mo 1.81 -2.53 -0.35", "Mo -1.80 -1.27 -2.45", "Mo 1.81 1.28 -2.45"]}, {"site": 2, "place": "in the edge", "nearest_atoms": "2 Mo beneath the surface at 2.79 to 3.24 Å, 2 Mo of the edge at 2.79 to 2.89 Å, 2 Mo of the foot at 2.85 to 3.13 Å and 2 Mo of the terrace at 2.85 to 3.11 Å", "beyond_the_edge_ang": 0.01, "above_the_edge_ang": 0.1, "energy_relative_to_that_in_the_terrace_eV": {"r²SCAN+rVV10": -0.37, "PBEsol": -0.34, "RPBE": -0.36}, "change_in_the_work_function_eV": {"PBEsol": 0.01}, "neighbours_from_the_guest_ang": ["Mo 2.77 -0.09 -0.27", "Mo 0.82 -1.29 -2.34", "Mo -0.99 1.31 -2.33", "Mo -1.01 -2.66 -0.22", "Mo -2.87 -0.14 -0.27", "Mo 1.74 -2.56 -0.24", "Mo 1.73 1.25 -2.29", "Mo -1.89 -1.27 -2.30"]}, {"site": 3, "place": "in the foot", "nearest_atoms": "2 Mo of the terrace at 2.71 to 2.90 Å, 2 Mo of the edge at 2.73 to 2.91 Å, 2 Mo of the foot at 2.74 to 2.86 Å and 3 Mo beneath the surface at 2.90 to 3.14 Å", "beyond_the_edge_ang": 1.54, "above_the_edge_ang": -1.83, "energy_relative_to_that_in_the_terrace_eV": {"r²SCAN+rVV10": 0.88, "PBEsol": 0.83, "RPBE": 0.87}, "change_in_the_work_function_eV": {"PBEsol": 0.02}, "neighbours_from_the_guest_ang": ["Mo 1.11 2.42 -0.49", "Mo 1.11 -1.80 1.73", "Mo -2.70 -0.24 -0.39", "Mo 2.83 -0.24 -0.35", "Mo -1.69 2.31 -0.48", "Mo -0.83 1.03 -2.58", "Mo -1.74 -1.66 1.63", "Mo -0.83 -2.78 -0.40", "Mo 0.96 -1.50 -2.59", "Mo 1.87 1.03 -2.56", "Mo 1.88 -2.80 -0.40", "Mo -1.73 -1.50 -2.58"]}, {"site": 4, "place": "added against the step", "nearest_atoms": "2 Mo of the foot at 2.69 to 3.08 Å, 2 Mo of the terrace at 2.82 to 3.15 Å and 2 Mo of the edge at 2.85 to 3.14 Å", "beyond_the_edge_ang": 2.55, "above_the_edge_ang": 0.0, "energy_relative_to_that_in_the_terrace_eV": {"r²SCAN+rVV10": -0.54, "PBEsol": -0.49, "RPBE": -0.6}, "neighbours_from_the_guest_ang": ["Mo 0.88 -1.25 -2.22", "Mo -0.95 1.33 -2.30", "Mo -0.97 -2.68 -0.15", "Mo -1.86 -1.22 -2.14", "Mo 1.75 -2.61 -0.16", "Mo 1.76 1.29 -2.27"]}, {"site": 5, "place": "added on the terrace", "nearest_atoms": "4 Mo of the terrace at 2.71 to 3.13 Å", "above_the_terrace's_plane_ang": 2.07, "energy_relative_to_that_in_the_terrace_eV": {"r²SCAN+rVV10": -0.11, "PBEsol": -0.04, "RPBE": -0.3}, "change_in_the_work_function_eV": {"PBEsol": -0.23}, "neighbours_from_the_guest_ang": ["Mo -1.02 1.24 -2.18", "Mo 0.87 -1.38 -2.17", "Mo 1.72 1.21 -2.13", "Mo -1.86 -1.35 -2.12"]}], "clean_slab_in_PBEsol": {"work_function_eV": 4.45, "atom_of_the_terrace": {"neighbours_within_3.3_ang": 10, "filled_d_states'_centre_relative_to_the_Fermi_level_eV": -2.32}, "atom_of_the_foot": {"neighbours_within_3.3_ang": 12, "filled_d_states'_centre_relative_to_the_Fermi_level_eV": -2.53}, "atom_of_the_edge": {"neighbours_within_3.3_ang": 8, "filled_d_states'_centre_relative_to_the_Fermi_level_eV": -2.2}}, "bulk_lattices_ang": {"r²SCAN+rVV10": {"a": 3.149}, "PBEsol": {"a": 3.128}, "RPBE": {"a": 3.174}}, "doubts": ["Some of these results are doubtful; see the notes after them."], "notes_on_the_results": {"doubts": ["The single points leave forces of up to 0.42 eV/Å in RPBE, so relaxing further in that method would change the energy more than usual."]}, "run_times": ["r²SCAN+rVV10 fit of a bulk lattice, in VASP (1 atoms): 108 s on 16 vCPUs (AMD EPYC).", "PBEsol fit of a bulk lattice, in VASP (1 atoms): 34 s on 16 vCPUs (AMD EPYC).", "RPBE fit of a bulk lattice, in VASP (1 atoms): 27 s on 16 vCPUs (Intel Xeon).", "PBEsol relaxation of a slab, in VASP (23 atoms): 602 s on 16 vCPUs (AMD EPYC).", "PBEsol relaxation of a slab, in VASP, 5 runs (69 to 70 atoms): 638 to 1,599 s each on 32 vCPUs (AMD EPYC, Intel Xeon).", "PBEsol single point of a slab, in VASP, 7 runs (69 to 70 atoms): 595 to 1,593 s each on 32 vCPUs (AMD EPYC).", "r²SCAN+rVV10 single point of a slab, in VASP, 5 runs (69 to 70 atoms): 983 to 1,733 s each on 32 vCPUs (AMD EPYC, Intel Xeon).", "RPBE single point of a slab, in VASP, 5 runs (69 to 70 atoms): 712 to 1,520 s each on 32 vCPUs (AMD EPYC)."]}